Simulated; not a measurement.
{"formula": "SrPd(PO4)2", "space_group": "C2/c", "property": "Bader charges", "method": {"name": "r²SCAN, with Bader's analysis of the density", "program": "our DFT code", "known_error": "In our tests on over 100 crystals, our DFT code's and VASP's mean charges of an element differed by 0.01 e in the median, and by about 0.3 e at most, in perchlorates, where our DFT code's match a calculation with all the electrons."}, "notes": ["Sites are numbered by element in the order of the structure's list, and are given only where an element's atoms differ by 0.05 e or more.", "A Bader charge is not an oxidation state: in a salt it's usually smaller, and in an alloy it also counts how the atoms share the space.", "Our own script averages the atoms' charges, and gives any maximum of the density on a bond between two like atoms of a non-metal or metalloid to those atoms.", "The remaining notes are on the crystal's structure and ground state.", "In our tests on compounds of Rh, Ir, Pd, Pt or Au with oxygen or a halogen, the gap in r²SCAN was typically 30 to 50% narrower than HSE06's, which may itself be too wide."], "values": {"mean_charges_e": {"Sr": 1.73, "Pd": 1.68, "P": 3.86, "O": -1.39}, "charges_of_unlike_sites_e": {"O1": -1.54, "O2": -1.33, "O3": -1.34, "O4": -1.34}, "mean_basin_volumes_Å3": {"Sr": 17.5, "Pd": 10.6, "P": 2.9, "O": 14.7}}, "structure": {"cell": {"a": 16.363, "b": 5.175, "c": 7.976, "beta": 115.53}, "sites": [["Sr", "4e", 0, 0.685, 0.25], ["Pd", "4c", 0.25, 0.25, 0], ["P", "8f", 0.1473, 0.2401, 0.2645], ["O", "8f", 0.0548, 0.2784, 0.1062], ["O", "8f", 0.1429, 0.022, 0.8601], ["O", "8f", 0.1603, 0.4607, 0.4089], ["O", "8f", 0.2305, 0.2344, 0.2252]], "relaxed_in": "r²SCAN", "starting_structure": "a guess, made by putting other elements into another crystal's structure, and relaxing or resizing it with learned potentials"}, "ground_state": {"method": "r²SCAN", "program": "our DFT code", "energy_above_hull_meV_per_atom": 4, "magnetic_order": "none"}, "run_times": {"this_property": ["Our DFT code, r²SCAN single point with Bader charges (24 atoms, 135 k-points): 16 s on 16 vCPUs (AMD EPYC)."]}}